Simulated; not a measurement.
{"formula": "Ba4Ti3O10", "space_group": "I4/mmm", "property": "orbital make-up of the electronic states", "method": {"name": "r²SCAN, with Löwdin's projections of the states", "program": "our DFT code", "known_error": "In our tests on 61 crystals, our DFT code and VASP agreed within 0.05 eV on a centre and 1 point on a share nine times in ten, but another choice of orbitals often changes a share by 10 to 60% of itself, and typically moves a centre by 0.1 eV, or by 0.3 for an early metal's d and 0.7 for a metal's p."}, "notes": ["Our DFT code projects the states on free atoms' orbitals, made orthogonal by Löwdin's method, and our own script averages over energy, so counts and shares are approximate.", "A shell's centre is the mean energy of the middle 80% of its filled states, over all its element's atoms, and its marks are the means around their 10% and 90% points. Its count includes its share of the bonds, so a formally empty shell has one too.", "What a shell has below the lowest energy that is counted, as in the 2s bands of N, O and F, is left out, so its count can be short.", "Energies are from the valence-band top, and states are counted down to −12 eV, or −17 for Ba 5p. A shell may have gaps between its marks, so its centre is a mean and needn't be a level. Weight in a distant band can pull a mark far out, and the centre too.", "The shares of the highest filled and the lowest empty state are means over any states that are degenerate with them. Those within 0.3 eV can differ, since a flatter band nearby can outweigh that state.", "The rest of the states lies in shells that aren't named, such as most elements' outer s, or in no orbital, as between the atoms. Most metals' empty p shells aren't projected on, so their neighbours' counts and shares take in part of that weight.", "The empty d shell of Ba is projected on for the shares, and not for the counts.", "The d shell of Ba is wide enough to take in part of the neighbours' states, so its weight in the filled states can be too high.", "These states are calculated without spin–orbit coupling, which would split Ba 5p.", "The remaining notes are on the crystal's structure and ground state.", "The gap in r²SCAN is typically 20 to 30% too narrow, by our tests."], "values": {"filled_shells": {"Ba 5p": {"electrons_per_atom": 5.9, "centre_eV": -10.36, "lower_mark_eV": -11.0, "upper_mark_eV": -8.5}, "Ti 3d": {"electrons_per_atom": 2.0, "centre_eV": -2.91, "lower_mark_eV": -4.2, "upper_mark_eV": -1.6}, "O 2p": {"electrons_per_atom": 5.1, "centre_eV": -1.93, "lower_mark_eV": -3.7, "upper_mark_eV": -0.5}}, "shares_within_0.3_eV_of_the_valence_band_top_percent": {"O 2p": 96, "Ba 5d": 2, "Ti 3d": 1, "the rest": 2}, "shares_within_0.3_eV_of_the_conduction_band_bottom_percent": {"Ti 3d": 94, "O 2p": 3, "Ba 5d": 3, "the rest": 1}, "shares_of_the_highest_filled_state_percent": {"O 2p": 98, "Ba 5d": 2, "the rest": 1}, "shares_of_the_lowest_empty_state_percent": {"Ti 3d": 96, "Ba 5d": 3}}, "structure": {"cell": {"a": 4.002, "c": 29.332}, "sites": [["Ba", "4e", 0, 0, 0.2987], ["Ba", "4e", 0, 0, 0.4325], ["Ti", "2a", 0, 0, 0], ["Ti", "4e", 0, 0, 0.1373], ["O", "4c", 0, 0.5, 0], ["O", "4e", 0, 0, 0.0679], ["O", "4e", 0, 0, 0.2033], ["O", "8g", 0, 0.5, 0.1369]], "relaxed_in": "r²SCAN", "starting_structure": "a guess, made by putting other elements into another crystal's structure, and relaxing or resizing it with learned potentials"}, "ground_state": {"method": "r²SCAN", "program": "our DFT code", "energy_above_hull_meV_per_atom": 7, "magnetic_order": "none"}, "notes_on_the_results": {"notes": ["The highest energy at which Ba 5p holds most of the states is −9.70 eV, and the next band begins 5.15 eV above that."]}, "run_times": {"this_property": ["Our DFT code, r²SCAN single point with density of states, 2 runs (17 atoms, 7×7×7 k-mesh, 14×14×14 k-mesh for the density of states): 24 to 33 s each on 16 vCPUs (AMD EPYC).", "Of these, the runs added for the analysis of the shells (methods run: r²SCAN) used 6.4 vCPU-minutes.", "Of these, the runs added for the analysis of the band edges (methods run: r²SCAN) used 8.8 vCPU-minutes.", "A calculation may also rest on runs that weren't added for it."]}}